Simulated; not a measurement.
{"series": "Ru clusters on bare NiAl(110)", "what_changes": "the number of atoms", "about": "These values are gathered from the members' own records, and the series may have further members that aren't given here. A pair of members is compared in the methods that have both. The methods disagree on it if two put it in opposite orders, each by more than any stated margin, and it's otherwise too close to tell if one is within that margin. Signs are counted likewise. A percentage is null where the mean size is within the margin. Agreement between methods doesn't show that they're right.", "quantities": [{"quantity": "heaped less flat, for the whole cluster (positive if flat is lower), in eV", "methods_and_checks": ["Slab DFT in our DFT code, on the lowest flat and heaped clusters that a search with learned potentials and DFT found. Each semilocal method relaxed those, and any hybrid's or VASP's values are single points. A positive binding is a gain. One that breaks or much stretches a bond of the slab counts as reacted, and is used only where no other was found, or where most clusters react. A cluster is heaped if an atom sits on top of others, or stands over 1.2 Å above one and clearly further from the slab, so an upright one counts. Any other is called flat, and can be tilted, puckered or even three-dimensional. Either may be a saddle. This method missed our own marks against measurements. In r²SCAN+rVV10, dimers' binding on metals had a median error of 47% (0.09 eV; always guessing the measured median gives 34%), too strong in 6 of 14, with the right sign in 10 of 11 changes over 0.1 eV. Lone atoms' binding, nearly all on metals, had a median error of 26% (0.53 eV; always guessing the measured median gives 15%), too strong in 21 of 26, with the right sign in 48 of 62 changes over 0.1 eV. Whether the flat cluster of six is the lower gave the observed wetting in 50 of 59 pairs, and wrongly said 'wets' in 9 and 'does not wet' in 0, while guessing that metals alone are wetted gets 50. No nitride, silica or passivated face was among these. The search can miss a form's lowest cluster, and the slab, its mesh or a sheet's cell can be too small. A search of twice the effort from another seed, on 25 random pairs whose surface mostly stays intact, ended over 0.1 eV lower for 8 of 129 structures and as much higher for 1 (by at most 1.2 eV, or 11% of that one's binding against free atoms). It found 6 forms that the first hadn't, and missed 3. With a denser mesh (and a metal one layer thicker) or a wider sheet, the binding per atom of 12 clusters of four against free atoms moved by at most 0.09 eV (2%). Heaped less flat moved by at most 0.11 eV (10% of its mean size), but for one case whose new search missed the lowest heap, by 2.0 eV."], "members": [{"member": "2 atoms", "r²SCAN+rVV10": 2.33, "RPBE": 2.26}, {"member": "3 atoms", "r²SCAN+rVV10": 1.65, "RPBE": 1.35}, {"member": "4 atoms", "r²SCAN+rVV10": 1.93, "RPBE": 1.79}, {"member": "5 atoms", "r²SCAN+rVV10": 0.83, "RPBE": 0.93}, {"member": "6 atoms", "note": "Its own record lists doubts.", "r²SCAN+rVV10": 0.59, "RPBE": 0.62}], "agreement": {"margin": 0.05, "RPBE against r²SCAN+rVV10": {"on_each_member's_sign": {"agree": 5, "disagree": 0}, "on_each_pair's_order": {"agree": 10, "disagree": 0}, "mean_difference": -0.076, "mean_absolute_difference_as_percent_of_the_mean_size": 8.7, "mean_absolute_difference_in_changes_between_members_as_percent_of_their_mean_size": 21.2}}}, {"quantity": "binding of the last atom, against a lone adatom, in eV", "methods_and_checks": ["Slab DFT in our DFT code, on the lowest flat and heaped clusters that a search with learned potentials and DFT found. Each semilocal method relaxed those, and any hybrid's or VASP's values are single points. A positive binding is a gain. One that breaks or much stretches a bond of the slab counts as reacted, and is used only where no other was found, or where most clusters react. A cluster is heaped if an atom sits on top of others, or stands over 1.2 Å above one and clearly further from the slab, so an upright one counts. Any other is called flat, and can be tilted, puckered or even three-dimensional. Either may be a saddle. This method missed our own marks against measurements. In r²SCAN+rVV10, dimers' binding on metals had a median error of 47% (0.09 eV; always guessing the measured median gives 34%), too strong in 6 of 14, with the right sign in 10 of 11 changes over 0.1 eV. Lone atoms' binding, nearly all on metals, had a median error of 26% (0.53 eV; always guessing the measured median gives 15%), too strong in 21 of 26, with the right sign in 48 of 62 changes over 0.1 eV. Whether the flat cluster of six is the lower gave the observed wetting in 50 of 59 pairs, and wrongly said 'wets' in 9 and 'does not wet' in 0, while guessing that metals alone are wetted gets 50. No nitride, silica or passivated face was among these. The search can miss a form's lowest cluster, and the slab, its mesh or a sheet's cell can be too small. A search of twice the effort from another seed, on 25 random pairs whose surface mostly stays intact, ended over 0.1 eV lower for 8 of 129 structures and as much higher for 1 (by at most 1.2 eV, or 11% of that one's binding against free atoms). It found 6 forms that the first hadn't, and missed 3. With a denser mesh (and a metal one layer thicker) or a wider sheet, the binding per atom of 12 clusters of four against free atoms moved by at most 0.09 eV (2%). Heaped less flat moved by at most 0.11 eV (10% of its mean size), but for one case whose new search missed the lowest heap, by 2.0 eV."], "members": [{"member": "2 atoms", "r²SCAN+rVV10": 0.28, "RPBE": 0.72}, {"member": "3 atoms", "r²SCAN+rVV10": 0.58, "RPBE": 0.45}, {"member": "4 atoms", "r²SCAN+rVV10": 1.58, "RPBE": 1.78}, {"member": "5 atoms", "r²SCAN+rVV10": 0.62, "RPBE": 0.94}, {"member": "6 atoms", "note": "Its own record lists doubts.", "r²SCAN+rVV10": 0.92, "RPBE": 0.79}], "agreement": {"margin": 0.05, "RPBE against r²SCAN+rVV10": {"on_each_member's_sign": {"agree": 5, "disagree": 0}, "on_each_pair's_order": {"agree": 7, "disagree": 2, "too_close_to_tell": 1}, "mean_difference": 0.14, "mean_absolute_difference_as_percent_of_the_mean_size": 30.7, "mean_absolute_difference_in_changes_between_members_as_percent_of_their_mean_size": 54.1}}}, {"quantity": "energy per atom over the bulk metal, in eV", "methods_and_checks": ["Slab DFT in our DFT code, on the lowest flat and heaped clusters that a search with learned potentials and DFT found. Each semilocal method relaxed those, and any hybrid's or VASP's values are single points. A positive binding is a gain. One that breaks or much stretches a bond of the slab counts as reacted, and is used only where no other was found, or where most clusters react. A cluster is heaped if an atom sits on top of others, or stands over 1.2 Å above one and clearly further from the slab, so an upright one counts. Any other is called flat, and can be tilted, puckered or even three-dimensional. Either may be a saddle. This method missed our own marks against measurements. In r²SCAN+rVV10, dimers' binding on metals had a median error of 47% (0.09 eV; always guessing the measured median gives 34%), too strong in 6 of 14, with the right sign in 10 of 11 changes over 0.1 eV. Lone atoms' binding, nearly all on metals, had a median error of 26% (0.53 eV; always guessing the measured median gives 15%), too strong in 21 of 26, with the right sign in 48 of 62 changes over 0.1 eV. Whether the flat cluster of six is the lower gave the observed wetting in 50 of 59 pairs, and wrongly said 'wets' in 9 and 'does not wet' in 0, while guessing that metals alone are wetted gets 50. No nitride, silica or passivated face was among these. The search can miss a form's lowest cluster, and the slab, its mesh or a sheet's cell can be too small. A search of twice the effort from another seed, on 25 random pairs whose surface mostly stays intact, ended over 0.1 eV lower for 8 of 129 structures and as much higher for 1 (by at most 1.2 eV, or 11% of that one's binding against free atoms). It found 6 forms that the first hadn't, and missed 3. With a denser mesh (and a metal one layer thicker) or a wider sheet, the binding per atom of 12 clusters of four against free atoms moved by at most 0.09 eV (2%). Heaped less flat moved by at most 0.11 eV (10% of its mean size), but for one case whose new search missed the lowest heap, by 2.0 eV."], "members": [{"member": "2 atoms", "r²SCAN+rVV10": 1.99, "RPBE": 1.72}, {"member": "3 atoms", "r²SCAN+rVV10": 1.84, "RPBE": 1.69}, {"member": "4 atoms", "r²SCAN+rVV10": 1.52, "RPBE": 1.34}, {"member": "5 atoms", "r²SCAN+rVV10": 1.52, "RPBE": 1.3}, {"member": "6 atoms", "note": "Its own record lists doubts.", "r²SCAN+rVV10": 1.46, "RPBE": 1.3}], "agreement": {"margin": 0.04, "RPBE against r²SCAN+rVV10": {"on_each_member's_sign": {"agree": 5, "disagree": 0}, "on_each_pair's_order": {"agree": 6, "disagree": 0, "too_close_to_tell": 4}, "mean_difference": -0.196, "mean_absolute_difference_as_percent_of_the_mean_size": 11.8, "mean_absolute_difference_in_changes_between_members_as_percent_of_their_mean_size": 21.7}}}]}